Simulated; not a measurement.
{"series": "Adsorption of the compounds MCp2 on TiN(111), with a full layer of O in the places of the next N", "what_changes": "the central atom M", "about": "These values are gathered from the members' own records, and the series may have further members that aren't given here. A pair of members is compared in the methods that have both. The methods disagree on it if two put it in opposite orders, each by more than any stated margin, and it's otherwise too close to tell if one is within that margin. Signs are counted likewise. A percentage is null where the mean size is within the margin. Agreement between methods doesn't show that they're right.", "quantities": [{"quantity": "adsorption energy, in eV", "methods_and_checks": ["Plane-wave PAW DFT, with one adsorbate in a periodic slab's cell. A learned potential proposed the poses, r²SCAN+rVV10 relaxed the best, and the other functionals took its lowest structure, which they relaxed again on metals and left as it was elsewhere, so another form may be lower in them. Each value is for the lowest structure found in which the adsorbate stays whole, counted from the clean slab and the free adsorbate, and is negative for binding. A member that reacted in every start, or in effect in its lowest structure, is missing. Reactions weren't searched for and no barrier was calculated, so a member with no remark on a lower product may be only metastable too. Members can also differ in their cell, as each one's coverage shows, and unlike surfaces in their slab's thickness and in how fully they're ended."], "members": [{"member": "MgCp2", "note": "1.1 per nm²; no bond to the surface; its class is unchecked against measurements", "r²SCAN+rVV10": -0.55, "rev-vdW-DF2": -0.45, "vdW-DF2": -0.47}, {"member": "CoCp2", "note": "1.1 per nm²; no bond to the surface; its class is unchecked against measurements", "r²SCAN+rVV10": -1.56, "rev-vdW-DF2": -1.64, "vdW-DF2": -1.42}, {"member": "RuCp2", "note": "1.1 per nm²; Ru bonded to the surface's Ti at 2.83 Å, with 3 Ti–N bonds of the slab opened; its class is unchecked against measurements", "r²SCAN+rVV10": -0.73, "rev-vdW-DF2": -0.57, "vdW-DF2": -1.09}], "agreement": {"margin": 0.05, "all methods": {"on_each_member's_sign": {"agree": 3, "disagree": 0}, "on_each_pair's_order": {"agree": 3, "disagree": 0}}, "rev-vdW-DF2 against r²SCAN+rVV10": {"on_each_member's_sign": {"agree": 3, "disagree": 0}, "on_each_pair's_order": {"agree": 3, "disagree": 0}, "mean_difference": 0.06, "mean_absolute_difference_as_percent_of_the_mean_size": 12.0, "mean_absolute_difference_in_changes_between_members_as_percent_of_their_mean_size": 23.8}, "vdW-DF2 against r²SCAN+rVV10": {"on_each_member's_sign": {"agree": 3, "disagree": 0}, "on_each_pair's_order": {"agree": 3, "disagree": 0}, "mean_difference": -0.0467, "mean_absolute_difference_as_percent_of_the_mean_size": 20.4, "mean_absolute_difference_in_changes_between_members_as_percent_of_their_mean_size": 49.5}}}]}